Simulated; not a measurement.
{"material": "Pnma Sr₃SiO(010) on P4₂/nmc HfO₂(001)", "family": "junctions of semiconductors and insulators", "design": {"substrate": "HfO2 P4_2/nmc", "film": "Sr3SiO", "fit": 1}, "method": "One abrupt interface between two stoichiometric slabs in vacuum, at 0 K, with the film strained to the substrate. Indices are on the axes of each space group's standard setting. Each crystal was relaxed beforehand in r²SCAN+rVV10 in VASP. The learned potential PET-MAD ranked its faces and endings, and with D3 chose the arrangement, and but for magnetic metals and some other magnets set the film's thinning and inner displacements and each slab's far face, which DFT holds as they are. r²SCAN+rVV10 in our DFT code (PAW, 480 eV, dipole correction) relaxed up to 6 Å on each side of the interface, and the same atoms of each slab alone, for up to three pairs of endings. The values are those of the pair with the highest work of separation less the cost of its two cuts, which is the potential's less what the bare slabs gain in DFT. Band edges are those of the unstrained bulk crystals in HSE06, plus any spin–orbit shift from r²SCAN in VASP, lined up by the atoms' potentials in each slab's middle, and followed to the interface along any field there.", "check_against_measurements": {"summary": "The valence offsets were compared with published measurements on 103 pairs, whatever face was measured, and the conduction offsets on 40, many of them derived from measured gaps. They were 0.91 and 0.93 eV off (root mean square). Half of the valence offsets were within 0.38 eV, but 19 missed by over 1 eV, and the worst by 3.9 eV. Sorted afterwards, those with a face that is said to be made neutral by a partly filled plane, or with a warning of a field, did no better than predicting no change, and those with a gap of over 6 eV were about 1.2 eV off. The work and the dipole are unchecked. About a fifth of the library was added after this comparison: most of its magnets, ordered alloys and semimetals, every crystal of over 24 atoms, and those with Pr, Nd or a noble gas.", "properties": {"valence offset": {"bar": "missed, with a mean error in a change of 0.92 eV, against a bar of 0.35 and 1.76 for predicting no change", "least_change_taken_as_resolved": "0.95 eV"}, "conduction offset": {"bar": "missed, with a mean error in a change of 0.70 eV, against a bar of 0.35 and 1.42 for predicting no change", "least_change_taken_as_resolved": "0.95 eV"}}}, "warnings": ["Nothing tests how far the two crystals would react in time, or whether this interface could be grown. Other faces, endings or oxygen contents can give very different values."], "caution": "Some of these results are doubtful; see the notes after them.", "substrate": {"formula": "HfO2", "space_group": "P4_2/nmc", "lattice_lengths_A": [3.564, 3.564, 5.152], "face": "(001)", "cells_in_the_ending": 1, "outer_planes_before_relaxing": "O, Hf at 1.0 Å, O at 2.1 Å, O at 2.6 Å", "on_the_relaxed_bare_face": "each element's outermost atom lies at a depth of 0.0 Å for O and 0.9 Å for Hf", "hse06_gap_eV": 6.3, "r2scan_rvv10_gap_without_spin_orbit_coupling_eV": 5.16, "spin_orbit_coupling_included": true, "bare_ionisation_energy_eV": 9.05, "bare_electron_affinity_eV": 2.75}, "film": {"formula": "Sr3SiO", "space_group": "Pnma", "lattice_lengths_A": [7.107, 10.057, 7.12], "face": "(010)", "cells_in_the_ending": 1, "outer_planes_before_relaxing": "Sr₂O, Sr₂Si₂ at 2.5 Å (the cut goes through a plane of Sr₄O₂, and leaves it partly filled, with Sr₂O)", "on_the_relaxed_bare_face": "each element's outermost atom lies at a depth of 0.0 Å for O, 0.2 Å for Sr and 2.4 Å for Si", "note": "The lattice lengths are the unstrained crystal's, and the bare levels the strained film's.", "hse06_gap_eV": 0.68, "r2scan_rvv10_gap_without_spin_orbit_coupling_eV": 0.47, "spin_orbit_coupling_included": true, "bare_ionisation_energy_eV": 2.26, "bare_electron_affinity_eV": 1.58}, "fit": "1 cell of Sr₃SiO(010) on 4 of HfO₂(001), with [100] along [100], in 50.8 Å² and 134 atoms; the film is strained by +0.3% and +0.1% in the plane and +0.1% along its normal", "values": {"valence_offset_eV": 5.54, "conduction_offset_eV": -0.08, "work_of_separation_J_per_m2": 1.34, "shortest_distance_across_A": 1.99, "interface_dipole_eV": -1.25, "alignment": "between types I and II, as the two conduction edges are nearly level"}, "standard_errors": {}, "definitions": {"valence_offset_eV": "The film's valence edge less the substrate's.", "conduction_offset_eV": "The film's conduction edge less the substrate's.", "work_of_separation_J_per_m2": "The energy to part the interface into two relaxed slabs, with the film still strained.", "shortest_distance_across_A": "The shortest distance between an atom of the substrate and one of the film.", "interface_dipole_eV": "How far joining raises the film's levels against the substrate's, from where a common vacuum level puts them."}, "search": ["the learned potential PET-MAD, with D3's dispersion, relaxed 32 placings, and has a work of separation of 1.53 J/m² for this one", "HfO₂ ends, before relaxing and in one cell of its face, in O, Hf at 1.0 Å, O at 2.1 Å, O at 2.6 Å", "Sr₃SiO ends, before relaxing and in one cell of its face, in Sr₂O, Sr₂Si₂ at 2.5 Å (the cut goes through a plane of Sr₄O₂, and leaves it partly filled, with Sr₂O)"], "other_endings": [], "bonding": "shortest distance across 1.99 Å (O–Hf, the film's atom first); contacts within 1.17 times their covalent radii and 0.7 Å of both atoms' shortest: O–Hf 2.0 per nm² at 1.99 Å, Sr–O 7.9 per nm² at 2.47–2.65 Å", "structure": {"cell_A": [[7.128, 0.0, 0.0], [0.0, 7.128, 0.0], [0.0, 0.0, 57.6]], "symbols": "O Hf O O Hf O O Hf O O Hf O O Hf O O Hf O O Hf O O Hf O O Hf O O Hf O O Hf O O Hf O O Hf O O Hf O O Hf O O Hf O O Hf O O Hf O O Hf O O Hf O O Hf O O Hf O O Hf O O Hf O O Hf O O Hf O O Hf O O Hf O O Sr Sr Sr Sr Si Si Sr Sr O O Sr Sr Sr Sr Si Si Sr Sr O O Sr Sr Sr Sr Si Si Sr Sr O O Sr Sr Sr Sr Si Si Sr Sr O O Sr Sr Sr Sr Si Si Sr Sr O", "substrate_atoms": 84, "positions_from_the_learned_potential_A": [[1.76, 0.01, 6.75], [1.76, 1.79, 7.69], [7.11, 1.79, 8.63], [1.76, 0.01, 9.36], [7.1, 0.0, 10.33], [7.12, 1.78, 11.33], [1.78, 0.0, 11.93], [1.78, 1.78, 12.94], [0.0, 1.78, 13.98], [1.78, 0.0, 14.48], [0.0, 0.0, 15.52], [0.0, 1.78, 16.56], [1.78, 0.0, 17.06], [1.78, 1.78, 18.09], [7.12, 1.83, 19.16], [1.77, 0.05, 19.67], [0.02, 7.13, 20.71], [7.06, 1.82, 21.78], [1.94, 0.15, 22.25], [1.74, 1.78, 23.34], [0.07, 1.73, 24.44], [1.76, 3.57, 6.75], [1.76, 5.35, 7.69], [7.11, 5.36, 8.63], [1.76, 3.57, 9.36], [7.1, 3.56, 10.33], [7.12, 5.35, 11.33], [1.78, 3.56, 11.93], [1.78, 5.35, 12.94], [0.0, 5.35, 13.98], [1.78, 3.56, 14.48], [0.0, 3.56, 15.52], [0.0, 5.35, 16.56], [1.78, 3.56, 17.06], [1.78, 5.35, 18.09], [0.0, 5.37, 19.15], [1.78, 3.58, 19.68], [0.02, 3.59, 20.69], [0.27, 5.35, 21.68], [1.95, 3.48, 22.37], [1.98, 5.4, 23.1], [0.52, 5.75, 24.39], [5.32, 0.01, 6.75], [5.32, 1.79, 7.69], [3.54, 1.79, 8.63], [5.33, 0.01, 9.36], [3.54, 0.0, 10.33], [3.56, 1.78, 11.33], [5.35, 0.0, 11.93], [5.35, 1.78, 12.94], [3.56, 1.78, 13.98], [5.35, 0.0, 14.48], [3.56, 0.0, 15.52], [3.56, 1.78, 16.56], [5.35, 0.0, 17.06], [5.35, 1.78, 18.09], [3.57, 1.81, 19.16], [5.37, 0.02, 19.76], [3.55, 0.04, 20.65], [3.96, 1.83, 21.7], [5.55, 7.01, 22.68], [5.34, 1.79, 23.3], [3.5, 1.62, 24.37], [5.32, 3.57, 6.75], [5.32, 5.35, 7.69], [3.54, 5.36, 8.63], [5.33, 3.57, 9.36], [3.54, 3.56, 10.33], [3.56, 5.35, 11.33], [5.35, 3.56, 11.93], [5.35, 5.35, 12.94], [3.56, 5.35, 13.98], [5.35, 3.56, 14.48], [3.56, 3.56, 15.52], [3.56, 5.35, 16.56], [5.35, 3.56, 17.06], [5.35, 5.35, 18.09], [3.56, 5.38, 19.12], [5.36, 3.64, 19.79], [3.54, 3.59, 20.66], [3.54, 5.37, 21.6], [5.56, 3.72, 22.87], [5.62, 5.42, 23.89], [3.55, 5.49, 24.28], [5.57, 5.89, 50.85], [0.02, 0.24, 50.6], [3.68, 6.95, 50.67], [2.19, 2.57, 48.55], [5.74, 4.77, 48.81], [5.34, 1.75, 48.51], [1.84, 5.64, 48.48], [3.67, 7.08, 46.39], [0.07, 0.36, 46.41], [2.06, 2.02, 46.08], [5.63, 5.48, 46.01], [0.48, 3.97, 45.73], [4.08, 3.55, 45.73], [2.02, 1.57, 43.54], [5.59, 5.93, 43.54], [5.78, 2.0, 43.54], [2.21, 5.52, 43.54], [4.05, 3.56, 41.31], [0.48, 3.94, 41.31], [5.64, 5.53, 41.02], [2.07, 1.97, 41.02], [0.09, 0.38, 40.73], [3.66, 7.12, 40.73], [2.12, 2.36, 38.51], [5.68, 5.13, 38.51], [5.49, 1.93, 38.51], [1.93, 5.54, 38.51], [3.66, 7.12, 36.28], [0.09, 0.38, 36.28], [2.07, 1.97, 35.99], [5.64, 5.53, 35.99], [0.48, 3.94, 35.7], [4.05, 3.56, 35.7], [2.02, 1.57, 33.48], [5.59, 5.93, 33.48], [5.78, 2.0, 33.48], [2.21, 5.52, 33.48], [4.08, 3.55, 31.25], [0.49, 3.97, 31.25], [5.63, 5.48, 31.0], [2.07, 2.02, 30.94], [0.1, 0.35, 30.59], [3.7, 7.1, 30.59], [2.2, 2.59, 28.44], [5.72, 4.81, 28.19], [5.4, 1.78, 28.53], [1.85, 5.62, 28.61], [3.55, 6.89, 26.22], [0.09, 0.17, 26.35], [5.54, 5.75, 25.92]], "relaxed_positions_A": [[1.76, 0.01, 6.75], [1.76, 1.79, 7.69], [7.11, 1.79, 8.63], [1.76, 0.01, 9.36], [7.1, 0.0, 10.33], [7.12, 1.78, 11.33], [1.78, 0.0, 11.93], [1.78, 1.78, 12.94], [0.0, 1.78, 13.98], [1.78, 0.0, 14.48], [0.0, 0.0, 15.52], [0.0, 1.78, 16.56], [1.78, 0.0, 17.06], [1.78, 1.78, 18.09], [7.11, 1.96, 19.09], [1.71, 0.1, 19.66], [-0.01, 7.1, 20.83], [7.11, 1.85, 21.74], [1.92, 0.13, 22.21], [1.76, 1.75, 23.35], [0.08, 1.68, 24.41], [1.76, 3.57, 6.75], [1.76, 5.35, 7.69], [7.11, 5.36, 8.63], [1.76, 3.57, 9.36], [7.1, 3.56, 10.33], [7.12, 5.35, 11.33], [1.78, 3.56, 11.93], [1.78, 5.35, 12.94], [0.0, 5.35, 13.98], [1.78, 3.56, 14.48], [0.0, 3.56, 15.52], [0.0, 5.35, 16.56], [1.78, 3.56, 17.06], [1.78, 5.35, 18.09], [0.01, 5.32, 19.11], [1.85, 3.59, 19.7], [0.03, 3.58, 20.65], [0.31, 5.29, 21.65], [2.03, 3.46, 22.42], [2.02, 5.39, 23.12], [0.54, 5.77, 24.32], [5.32, 0.01, 6.75], [5.32, 1.79, 7.69], [3.54, 1.79, 8.63], [5.33, 0.01, 9.36], [3.54, 0.0, 10.33], [3.56, 1.78, 11.33], [5.35, 0.0, 11.93], [5.35, 1.78, 12.94], [3.56, 1.78, 13.98], [5.35, 0.0, 14.48], [3.56, 0.0, 15.52], [3.56, 1.78, 16.56], [5.35, 0.0, 17.06], [5.35, 1.78, 18.09], [3.57, 1.79, 19.13], [5.41, 0.04, 19.74], [3.53, 0.02, 20.61], [3.99, 1.76, 21.68], [5.65, 7.01, 22.63], [5.35, 1.76, 23.37], [3.51, 1.58, 24.34], [5.32, 3.57, 6.75], [5.32, 5.35, 7.69], [3.54, 5.36, 8.63], [5.33, 3.57, 9.36], [3.54, 3.56, 10.33], [3.56, 5.35, 11.33], [5.35, 3.56, 11.93], [5.35, 5.35, 12.94], [3.56, 5.35, 13.98], [5.35, 3.56, 14.48], [3.56, 3.56, 15.52], [3.56, 5.35, 16.56], [5.35, 3.56, 17.06], [5.35, 5.35, 18.09], [3.56, 5.52, 19.05], [5.32, 3.68, 19.77], [3.57, 3.53, 20.76], [3.55, 5.37, 21.55], [5.49, 3.69, 22.86], [5.64, 5.41, 23.92], [3.59, 5.66, 24.23], [5.57, 5.86, 50.8], [0.02, 0.22, 50.54], [3.68, 6.92, 50.62], [2.18, 2.55, 48.5], [5.73, 4.75, 48.76], [5.33, 1.73, 48.46], [1.84, 5.62, 48.43], [3.66, 7.06, 46.34], [0.07, 0.33, 46.35], [2.06, 2.0, 46.02], [5.63, 5.46, 45.96], [0.48, 3.95, 45.68], [4.07, 3.52, 45.68], [2.02, 1.55, 43.48], [5.59, 5.9, 43.48], [5.78, 1.98, 43.48], [2.21, 5.49, 43.48], [4.04, 3.54, 41.26], [0.48, 3.92, 41.26], [5.63, 5.51, 40.97], [2.07, 1.94, 40.97], [0.09, 0.35, 40.68], [3.66, 7.09, 40.68], [2.12, 2.34, 38.45], [5.68, 5.11, 38.45], [5.49, 1.91, 38.45], [1.93, 5.52, 38.45], [3.66, 7.09, 36.23], [0.09, 0.35, 36.23], [2.07, 1.94, 35.94], [5.63, 5.51, 35.94], [0.48, 3.92, 35.65], [4.04, 3.54, 35.64], [2.02, 1.55, 33.42], [5.59, 5.9, 33.42], [5.78, 1.98, 33.42], [2.21, 5.49, 33.42], [4.04, 3.56, 31.26], [0.46, 3.92, 31.26], [5.63, 5.45, 30.92], [2.07, 2.01, 30.87], [0.12, 0.3, 30.58], [3.72, 7.1, 30.6], [2.15, 2.57, 28.45], [5.69, 4.76, 28.23], [5.42, 1.7, 28.42], [1.89, 5.62, 28.54], [3.66, 6.96, 26.32], [0.13, 0.11, 26.4], [5.58, 5.65, 25.89]], "largest_force_eV_per_A": 0.054}, "notes_on_the_results": {"warnings": ["Alone, the slab of Sr₃SiO has states deep in its gap, as a face that isn't fully reconstructed does. Its bare levels, the dipole and the work may therefore be far from a real surface's, and so may the line-up where the crystals hardly bond."]}, "run_times": ["structure search with the learned potential PET-MAD and D3 (134 atoms): 240 s on 16 vCPUs (AMD EPYC).", "r²SCAN+rVV10 potentials and edges of a bulk crystal in our DFT code, 2 runs (6 to 20 atoms): 4 to 8 s each on 16 vCPUs (AMD EPYC).", "HSE06 band edges of a bulk crystal in our DFT code (6 atoms): 7 s on 16 vCPUs (AMD EPYC).", "HSE06 band edges of a bulk crystal in our DFT code (20 atoms): 11 s on 60 vCPUs (AMD EPYC).", "r²SCAN+rVV10 relaxation of a slab in our DFT code, 3 runs (50 to 134 atoms): 30 to 199 s each on 16 vCPUs (AMD EPYC).", "r²SCAN+rVV10 single point of a slab in our DFT code, 3 runs (50 to 134 atoms): 71 to 246 s each on 16 vCPUs (AMD EPYC, Intel Xeon)."]}